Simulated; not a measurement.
{"material": "R-3m Ba₂NF(01-12) on Fm-3m HfO₂(111)", "family": "junctions of semiconductors and insulators", "design": {"substrate": "HfO2 Fm-3m", "film": "Ba2NF", "fit": 1}, "method": "One abrupt interface between two stoichiometric slabs in vacuum, at 0 K, with the film strained to the substrate. Indices are on the axes of each space group's standard setting. Each crystal was relaxed beforehand in r²SCAN+rVV10 in VASP. The learned potential PET-MAD ranked its faces and endings, and with D3 chose the arrangement, and but for magnetic metals and some other magnets set the film's thinning and inner displacements and each slab's far face, which DFT holds as they are. r²SCAN+rVV10 in our DFT code (PAW, 480 eV, dipole correction) relaxed up to 6 Å on each side of the interface, and the same atoms of each slab alone, for up to three pairs of endings. The values are those of the pair with the highest work of separation less the cost of its two cuts, which is the potential's less what the bare slabs gain in DFT. Band edges are those of the unstrained bulk crystals in HSE06, plus any spin–orbit shift from r²SCAN in VASP, lined up by the atoms' potentials in each slab's middle, and followed to the interface along any field there.", "check_against_measurements": {"summary": "The valence offsets were compared with published measurements on 103 pairs, whatever face was measured, and the conduction offsets on 40, many of them derived from measured gaps. They were 0.91 and 0.93 eV off (root mean square). Half of the valence offsets were within 0.38 eV, but 19 missed by over 1 eV, and the worst by 3.9 eV. Sorted afterwards, those with a face that is said to be made neutral by a partly filled plane, or with a warning of a field, did no better than predicting no change, and those with a gap of over 6 eV were about 1.2 eV off. The work and the dipole are unchecked. About a fifth of the library was added after this comparison: most of its magnets, ordered alloys and semimetals, every crystal of over 24 atoms, and those with Pr, Nd or a noble gas.", "properties": {"valence offset": {"bar": "missed, with a mean error in a change of 0.92 eV, against a bar of 0.35 and 1.76 for predicting no change", "least_change_taken_as_resolved": "0.95 eV"}, "conduction offset": {"bar": "missed, with a mean error in a change of 0.70 eV, against a bar of 0.35 and 1.42 for predicting no change", "least_change_taken_as_resolved": "0.95 eV"}}}, "known_limit": "Our DFT code often warns that a k-mesh, which is shifted off Γ, lacks the crystal's symmetry. For 107 bulk crystals with that warning, the HSE06 gaps were within 0.1 eV of VASP's. Its effect on the slabs is untested.", "warnings": ["Nothing tests how far the two crystals would react in time, or whether this interface could be grown. Other faces, endings or oxygen contents can give very different values."], "caution": "Some of these results are doubtful; see the notes after them.", "substrate": {"formula": "HfO2", "space_group": "Fm-3m", "lattice_lengths_A": [5.038, 5.038, 5.038], "face": "(111)", "cells_in_the_ending": 1, "outer_planes_before_relaxing": "O, Hf at 0.7 Å, O at 1.5 Å, O at 2.9 Å", "on_the_relaxed_bare_face": "each element's outermost atom lies at a depth of 0.0 Å for O and 0.8 Å for Hf", "hse06_gap_eV": 5.43, "r2scan_rvv10_gap_without_spin_orbit_coupling_eV": 4.29, "spin_orbit_coupling_included": true, "bare_ionisation_energy_eV": 7.86, "bare_electron_affinity_eV": 2.43}, "film": {"formula": "Ba2NF", "space_group": "R-3m", "lattice_lengths_A": [3.977, 3.977, 19.709], "face": "(01-12)", "cells_in_the_ending": 1, "outer_planes_before_relaxing": "Ba, NF at 1.6 Å (the cut goes through a plane of Ba₂, and leaves it partly filled, with Ba)", "on_the_relaxed_bare_face": "each element's outermost atom lies at a depth of 0.0 Å for Ba, 1.2 Å for N and 1.7 Å for F", "note": "The lattice lengths are the unstrained crystal's, and the bare levels the strained film's.", "hse06_gap_eV": 1.84, "r2scan_rvv10_gap_without_spin_orbit_coupling_eV": 1.1, "spin_orbit_coupling_included": true, "bare_ionisation_energy_eV": 1.95, "bare_electron_affinity_eV": 0.11}, "fit": "3 cells of Ba₂NF(01-12) on 8 of HfO₂(111), with [01-1-1] along [10-1], in 87.9 Å² and 252 atoms; the film is strained by +3.4% and +2.4% in the plane and −2.5% along its normal", "values": {"valence_offset_eV": 4.5, "conduction_offset_eV": 0.9, "work_of_separation_J_per_m2": 0.33, "shortest_distance_across_A": 2.94, "interface_dipole_eV": -1.41, "alignment": "staggered (type II), with the lower conduction edge in HfO₂ and the higher valence edge in Ba₂NF"}, "standard_errors": {"valence_offset_eV": 0.2, "conduction_offset_eV": 0.2, "interface_dipole_eV": 0.2}, "definitions": {"valence_offset_eV": "The film's valence edge less the substrate's.", "conduction_offset_eV": "The film's conduction edge less the substrate's.", "work_of_separation_J_per_m2": "The energy to part the interface into two relaxed slabs, with the film still strained.", "shortest_distance_across_A": "The shortest distance between an atom of the substrate and one of the film.", "interface_dipole_eV": "How far joining raises the film's levels against the substrate's, from where a common vacuum level puts them.", "standard_errors": "Rough allowances for tied endings, a field in a slab, charge in r²SCAN's bands or a semimetal's gap on the k-mesh. They aren't statistical, and leave out the method's own error."}, "search": ["the learned potential PET-MAD, with D3's dispersion, relaxed 32 placings, and has a work of separation of 0.85 J/m² for this one", "HfO₂ ends, before relaxing and in one cell of its face, in O, Hf at 0.7 Å, O at 1.5 Å, O at 2.9 Å", "Ba₂NF ends, before relaxing and in one cell of its face, in Ba, NF at 1.6 Å (the cut goes through a plane of Ba₂, and leaves it partly filled, with Ba)"], "other_endings": [], "bonding": "shortest distance across 2.94 Å (Ba–O, the film's atom first); contacts within 1.17 times their covalent radii and 0.7 Å of both atoms' shortest: Ba–O 5.7 per nm² at 2.94–3.22 Å, Ba–Hf 1.1 per nm² at 3.68 Å", "structure": {"cell_A": [[7.125, 0.0, 0.0], [0.0, 12.34, 0.0], [0.0, 0.0, 57.6]], "symbols": "O Hf O O Hf O O Hf O O Hf O O Hf O O Hf O O Hf O O Hf O O Hf O O Hf O O Hf O O Hf O O Hf O O Hf O O Hf O O Hf O O Hf O O Hf O O Hf O O Hf O O Hf O O Hf O O Hf O O Hf O O Hf O O Hf O O Hf O O Hf O O Hf O O Hf O O Hf O O Hf O O Hf O O Hf O O Hf O O Hf O O Hf O O Hf O O Hf O O Hf O O Hf O O Hf O O Hf O O Hf O O Hf O O Hf O O Hf O O Hf O O Hf O O Hf O O Hf O O Hf O O Hf O O Hf O O Hf O O Hf O Ba N F Ba Ba N F Ba Ba N F Ba Ba N F Ba Ba N F Ba Ba N F Ba Ba N F Ba Ba N F Ba Ba N F Ba Ba N F Ba Ba N F Ba Ba N F Ba Ba N F Ba Ba N F Ba Ba N F Ba Ba N F Ba Ba N F Ba Ba N F Ba Ba N F Ba Ba N F Ba Ba N F Ba", "substrate_atoms": 168, "positions_from_the_learned_potential_A": [[0.0, 2.06, 7.09], [7.12, 12.33, 7.89], [1.78, 1.03, 8.62], [0.0, 12.34, 10.02], [1.78, 1.03, 10.76], [7.12, 2.06, 11.49], [1.78, 1.03, 12.96], [0.0, 2.06, 13.69], [0.0, 0.0, 14.41], [0.0, 2.06, 15.87], [0.0, 0.0, 16.59], [1.78, 1.03, 17.32], [0.0, 0.0, 18.78], [1.78, 1.03, 19.5], [0.0, 2.06, 20.23], [1.78, 1.02, 21.81], [7.11, 2.1, 22.4], [7.12, 12.15, 23.29], [6.98, 1.91, 24.69], [0.22, 12.2, 25.33], [1.8, 1.14, 26.21], [3.56, 2.06, 7.09], [3.56, 12.33, 7.89], [5.34, 1.03, 8.62], [3.56, 12.34, 10.02], [5.34, 1.03, 10.76], [3.56, 2.06, 11.49], [5.34, 1.03, 12.96], [3.56, 2.06, 13.69], [3.56, 0.0, 14.41], [3.56, 2.06, 15.87], [3.56, 0.0, 16.59], [5.34, 1.03, 17.32], [3.56, 0.0, 18.78], [5.34, 1.03, 19.5], [3.56, 2.06, 20.23], [5.38, 1.05, 21.72], [3.59, 2.05, 22.36], [3.71, 12.32, 23.21], [3.51, 2.17, 24.46], [3.62, 0.33, 25.3], [4.83, 1.56, 26.51], [1.78, 5.14, 7.09], [1.78, 3.08, 7.89], [3.56, 4.11, 8.62], [1.78, 3.08, 10.02], [3.56, 4.11, 10.76], [1.78, 5.14, 11.49], [3.56, 4.11, 12.96], [1.78, 5.14, 13.69], [1.78, 3.09, 14.41], [1.78, 5.14, 15.87], [1.78, 3.09, 16.59], [3.56, 4.11, 17.32], [1.78, 3.09, 18.78], [3.56, 4.11, 19.5], [1.78, 5.14, 20.23], [3.52, 4.05, 21.72], [1.73, 5.14, 22.38], [1.63, 3.14, 23.24], [1.72, 5.23, 24.61], [1.67, 3.15, 25.3], [3.44, 4.16, 26.17], [0.0, 8.23, 7.09], [7.12, 6.16, 7.89], [1.78, 7.2, 8.62], [0.0, 6.17, 10.02], [1.78, 7.2, 10.76], [7.12, 8.23, 11.49], [1.78, 7.2, 12.96], [0.0, 8.23, 13.69], [0.0, 6.17, 14.41], [0.0, 8.23, 15.87], [0.0, 6.17, 16.59], [1.78, 7.2, 17.32], [0.0, 6.17, 18.78], [1.78, 7.2, 19.5], [0.0, 8.23, 20.23], [1.76, 7.25, 21.76], [7.11, 8.28, 22.45], [7.07, 6.12, 23.13], [0.03, 8.12, 24.63], [7.02, 6.17, 25.26], [1.94, 7.23, 26.24], [5.35, 5.14, 7.09], [5.34, 3.08, 7.89], [0.0, 4.11, 8.62], [5.34, 3.08, 10.02], [7.12, 4.11, 10.76], [5.34, 5.14, 11.49], [7.12, 4.11, 12.96], [5.34, 5.14, 13.69], [5.34, 3.09, 14.41], [5.34, 5.14, 15.87], [5.34, 3.09, 16.59], [7.12, 4.11, 17.32], [5.34, 3.09, 18.78], [0.0, 4.11, 19.5], [5.34, 5.14, 20.23], [7.11, 4.08, 21.66], [5.32, 5.14, 22.38], [5.38, 3.14, 23.18], [5.29, 5.2, 24.64], [5.32, 3.13, 25.32], [7.09, 4.1, 26.12], [3.56, 8.23, 7.09], [3.56, 6.16, 7.89], [5.34, 7.2, 8.62], [3.56, 6.17, 10.02], [5.34, 7.2, 10.76], [3.56, 8.23, 11.49], [5.34, 7.2, 12.96], [3.56, 8.23, 13.69], [3.56, 6.17, 14.41], [3.56, 8.23, 15.87], [3.56, 6.17, 16.59], [5.34, 7.2, 17.32], [3.56, 6.17, 18.78], [5.34, 7.2, 19.5], [3.56, 8.23, 20.23], [5.32, 7.32, 21.8], [3.5, 8.21, 22.39], [3.52, 6.09, 23.11], [3.68, 8.16, 24.48], [3.49, 6.17, 25.22], [5.36, 7.21, 26.27], [1.78, 11.31, 7.09], [1.78, 9.25, 7.89], [3.56, 10.28, 8.62], [1.78, 9.25, 10.02], [3.56, 10.28, 10.76], [1.78, 11.31, 11.49], [3.56, 10.28, 12.96], [1.78, 11.31, 13.69], [1.78, 9.26, 14.41], [1.78, 11.31, 15.87], [1.78, 9.26, 16.59], [3.56, 10.28, 17.32], [1.78, 9.26, 18.78], [3.56, 10.28, 19.5], [1.78, 11.31, 20.23], [3.58, 10.25, 21.73], [1.82, 11.28, 22.42], [1.77, 9.31, 23.26], [2.0, 11.35, 24.75], [1.88, 9.16, 25.39], [3.58, 9.75, 26.45], [5.35, 11.31, 7.09], [5.34, 9.25, 7.89], [0.0, 10.28, 8.62], [5.34, 9.25, 10.02], [7.12, 10.28, 10.76], [5.34, 11.31, 11.49], [7.12, 10.28, 12.96], [5.34, 11.31, 13.69], [5.34, 9.26, 14.41], [5.34, 11.31, 15.87], [5.34, 9.26, 16.59], [7.12, 10.28, 17.32], [5.34, 9.26, 18.78], [0.0, 10.28, 19.5], [5.34, 11.31, 20.23], [0.04, 10.27, 21.66], [5.37, 11.31, 22.32], [5.48, 9.53, 23.39], [5.32, 11.51, 25.3], [5.37, 9.25, 25.45], [0.18, 10.19, 26.14], [6.96, 7.21, 50.51], [6.05, 9.29, 49.28], [1.9, 7.16, 48.87], [4.55, 7.07, 47.82], [0.7, 9.22, 47.4], [6.61, 7.16, 45.92], [3.27, 9.18, 46.14], [5.57, 9.09, 44.39], [1.64, 7.25, 44.41], [0.62, 9.2, 42.81], [4.18, 7.14, 42.81], [6.73, 7.03, 41.23], [2.8, 9.31, 41.25], [1.79, 7.14, 39.64], [5.35, 9.2, 39.64], [0.77, 4.98, 38.06], [3.97, 7.25, 38.08], [2.95, 9.2, 36.47], [6.51, 7.14, 36.47], [1.93, 7.03, 34.89], [5.13, 9.31, 34.91], [4.07, 7.12, 33.45], [0.39, 9.35, 33.28], [2.91, 5.05, 31.85], [6.21, 7.01, 31.39], [4.77, 5.11, 30.18], [1.72, 7.13, 30.45], [3.79, 7.28, 28.68], [6.96, 11.32, 50.51], [6.05, 1.07, 49.28], [1.9, 11.28, 48.87], [4.55, 11.18, 47.82], [0.7, 1.0, 47.4], [6.61, 11.27, 45.92], [3.27, 0.96, 46.14], [5.57, 0.86, 44.39], [1.64, 11.36, 44.41], [0.62, 0.97, 42.81], [4.18, 11.25, 42.81], [6.73, 11.15, 41.23], [2.8, 1.08, 41.25], [1.79, 11.26, 39.64], [5.35, 0.97, 39.64], [0.77, 9.09, 38.06], [3.97, 11.36, 38.08], [2.95, 0.97, 36.47], [6.51, 11.25, 36.47], [1.93, 11.15, 34.89], [5.13, 1.08, 34.91], [4.07, 11.22, 33.49], [0.36, 1.08, 33.29], [2.9, 9.15, 31.89], [6.2, 11.23, 31.42], [4.66, 9.31, 30.05], [1.7, 11.25, 30.51], [3.73, 11.25, 28.77], [6.96, 3.09, 50.51], [6.05, 5.18, 49.28], [1.9, 3.05, 48.87], [4.55, 2.95, 47.82], [0.7, 5.11, 47.4], [6.61, 3.04, 45.92], [3.27, 5.07, 46.14], [5.57, 4.98, 44.39], [1.64, 3.14, 44.41], [0.62, 5.09, 42.81], [4.18, 3.03, 42.81], [6.73, 2.92, 41.23], [2.8, 5.19, 41.25], [1.79, 3.03, 39.64], [5.35, 5.08, 39.64], [0.77, 0.86, 38.06], [3.97, 3.14, 38.08], [2.95, 5.09, 36.47], [6.51, 3.03, 36.47], [1.93, 2.92, 34.89], [5.13, 5.19, 34.91], [4.06, 3.04, 33.52], [0.35, 5.28, 33.23], [2.91, 0.92, 31.93], [6.21, 2.97, 31.41], [4.79, 1.01, 30.29], [1.72, 2.97, 30.5], [3.75, 2.97, 28.76]], "relaxed_positions_A": [[0.0, 2.06, 7.09], [7.12, 12.33, 7.89], [1.78, 1.03, 8.62], [0.0, 12.34, 10.02], [1.78, 1.03, 10.76], [7.12, 2.06, 11.49], [1.78, 1.03, 12.96], [0.0, 2.06, 13.69], [0.0, 0.0, 14.41], [0.0, 2.06, 15.87], [0.0, 0.0, 16.59], [1.78, 1.03, 17.32], [0.0, 0.0, 18.78], [1.78, 1.03, 19.5], [0.0, 2.06, 20.23], [1.79, 1.09, 21.72], [7.12, 2.08, 22.43], [7.2, 12.25, 23.15], [6.99, 1.92, 24.59], [0.16, 12.28, 25.27], [1.78, 1.15, 26.14], [3.56, 2.06, 7.09], [3.56, 12.33, 7.89], [5.34, 1.03, 8.62], [3.56, 12.34, 10.02], [5.34, 1.03, 10.76], [3.56, 2.06, 11.49], [5.34, 1.03, 12.96], [3.56, 2.06, 13.69], [3.56, 0.0, 14.41], [3.56, 2.06, 15.87], [3.56, 0.0, 16.59], [5.34, 1.03, 17.32], [3.56, 0.0, 18.78], [5.34, 1.03, 19.5], [3.56, 2.06, 20.23], [5.36, 1.06, 21.76], [3.56, 2.06, 22.38], [3.57, 12.29, 23.12], [3.55, 2.05, 24.47], [3.62, 0.15, 25.3], [5.02, 1.3, 26.35], [1.78, 5.14, 7.09], [1.78, 3.08, 7.89], [3.56, 4.11, 8.62], [1.78, 3.08, 10.02], [3.56, 4.11, 10.76], [1.78, 5.14, 11.49], [3.56, 4.11, 12.96], [1.78, 5.14, 13.69], [1.78, 3.09, 14.41], [1.78, 5.14, 15.87], [1.78, 3.09, 16.59], [3.56, 4.11, 17.32], [1.78, 3.09, 18.78], [3.56, 4.11, 19.5], [1.78, 5.14, 20.23], [3.51, 4.06, 21.69], [1.75, 5.14, 22.42], [1.69, 3.15, 23.26], [1.74, 5.28, 24.61], [1.72, 3.1, 25.33], [3.47, 4.06, 26.1], [0.0, 8.23, 7.09], [7.12, 6.16, 7.89], [1.78, 7.2, 8.62], [0.0, 6.17, 10.02], [1.78, 7.2, 10.76], [7.12, 8.23, 11.49], [1.78, 7.2, 12.96], [0.0, 8.23, 13.69], [0.0, 6.17, 14.41], [0.0, 8.23, 15.87], [0.0, 6.17, 16.59], [1.78, 7.2, 17.32], [0.0, 6.17, 18.78], [1.78, 7.2, 19.5], [0.0, 8.23, 20.23], [1.77, 7.24, 21.76], [7.12, 8.26, 22.44], [7.06, 6.1, 23.15], [0.09, 8.12, 24.58], [7.04, 6.16, 25.3], [1.91, 7.29, 26.25], [5.35, 5.14, 7.09], [5.34, 3.08, 7.89], [0.0, 4.11, 8.62], [5.34, 3.08, 10.02], [7.12, 4.11, 10.76], [5.34, 5.14, 11.49], [7.12, 4.11, 12.96], [5.34, 5.14, 13.69], [5.34, 3.09, 14.41], [5.34, 5.14, 15.87], [5.34, 3.09, 16.59], [7.12, 4.11, 17.32], [5.34, 3.09, 18.78], [0.0, 4.11, 19.5], [5.34, 5.14, 20.23], [7.13, 4.08, 21.66], [5.32, 5.14, 22.42], [5.36, 3.18, 23.19], [5.3, 5.22, 24.67], [5.31, 3.07, 25.32], [7.12, 4.06, 26.04], [3.56, 8.23, 7.09], [3.56, 6.16, 7.89], [5.34, 7.2, 8.62], [3.56, 6.17, 10.02], [5.34, 7.2, 10.76], [3.56, 8.23, 11.49], [5.34, 7.2, 12.96], [3.56, 8.23, 13.69], [3.56, 6.17, 14.41], [3.56, 8.23, 15.87], [3.56, 6.17, 16.59], [5.34, 7.2, 17.32], [3.56, 6.17, 18.78], [5.34, 7.2, 19.5], [3.56, 8.23, 20.23], [5.34, 7.28, 21.74], [3.56, 8.24, 22.41], [3.56, 6.11, 23.12], [3.57, 8.16, 24.52], [3.5, 6.19, 25.26], [5.35, 7.3, 26.18], [1.78, 11.31, 7.09], [1.78, 9.25, 7.89], [3.56, 10.28, 8.62], [1.78, 9.25, 10.02], [3.56, 10.28, 10.76], [1.78, 11.31, 11.49], [3.56, 10.28, 12.96], [1.78, 11.31, 13.69], [1.78, 9.26, 14.41], [1.78, 11.31, 15.87], [1.78, 9.26, 16.59], [3.56, 10.28, 17.32], [1.78, 9.26, 18.78], [3.56, 10.28, 19.5], [1.78, 11.31, 20.23], [3.61, 10.23, 21.69], [1.83, 11.3, 22.41], [1.78, 9.33, 23.21], [1.87, 11.37, 24.67], [1.84, 9.2, 25.34], [3.64, 10.16, 26.14], [5.35, 11.31, 7.09], [5.34, 9.25, 7.89], [0.0, 10.28, 8.62], [5.34, 9.25, 10.02], [7.12, 10.28, 10.76], [5.34, 11.31, 11.49], [7.12, 10.28, 12.96], [5.34, 11.31, 13.69], [5.34, 9.26, 14.41], [5.34, 11.31, 15.87], [5.34, 9.26, 16.59], [7.12, 10.28, 17.32], [5.34, 9.26, 18.78], [0.0, 10.28, 19.5], [5.34, 11.31, 20.23], [-0.01, 10.24, 21.67], [5.37, 11.32, 22.45], [5.39, 9.35, 23.3], [5.38, 11.53, 24.69], [5.38, 9.25, 25.4], [0.03, 10.23, 26.06], [6.99, 7.18, 50.56], [6.07, 9.27, 49.32], [1.92, 7.14, 48.91], [4.58, 7.04, 47.86], [0.72, 9.2, 47.44], [6.63, 7.13, 45.97], [3.29, 9.16, 46.19], [5.59, 9.07, 44.44], [1.66, 7.23, 44.46], [0.65, 9.18, 42.86], [4.21, 7.12, 42.86], [6.76, 7.01, 41.27], [2.83, 9.28, 41.29], [1.81, 7.12, 39.69], [5.37, 9.18, 39.69], [0.79, 4.96, 38.1], [3.99, 7.23, 38.12], [2.97, 9.18, 36.52], [6.54, 7.12, 36.52], [1.96, 7.01, 34.93], [5.15, 9.28, 34.95], [4.15, 7.14, 33.41], [0.39, 9.17, 33.23], [2.93, 5.04, 31.92], [6.25, 7.14, 31.51], [4.75, 4.99, 30.13], [1.77, 7.11, 30.55], [3.83, 7.1, 28.81], [6.99, 11.3, 50.56], [6.07, 1.05, 49.32], [1.92, 11.26, 48.91], [4.58, 11.16, 47.86], [0.72, 0.98, 47.44], [6.63, 11.25, 45.97], [3.29, 0.94, 46.19], [5.59, 0.84, 44.44], [1.66, 11.34, 44.46], [0.65, 0.95, 42.86], [4.21, 11.23, 42.86], [6.76, 11.13, 41.27], [2.83, 1.06, 41.29], [1.81, 11.24, 39.69], [5.37, 0.95, 39.69], [0.79, 9.07, 38.1], [3.99, 11.34, 38.12], [2.97, 0.95, 36.52], [6.54, 11.23, 36.52], [1.96, 11.13, 34.93], [5.15, 1.06, 34.95], [4.15, 11.22, 33.45], [0.35, 0.96, 33.23], [2.92, 9.14, 31.95], [6.26, 11.32, 31.55], [4.71, 9.13, 30.05], [1.78, 11.22, 30.56], [3.82, 11.18, 28.89], [6.99, 3.07, 50.56], [6.07, 5.16, 49.32], [1.92, 3.03, 48.91], [4.58, 2.93, 47.86], [0.72, 5.09, 47.44], [6.63, 3.02, 45.97], [3.29, 5.05, 46.19], [5.59, 4.96, 44.44], [1.66, 3.11, 44.46], [0.65, 5.07, 42.86], [4.21, 3.01, 42.86], [6.76, 2.9, 41.27], [2.83, 5.17, 41.29], [1.81, 3.01, 39.69], [5.37, 5.06, 39.69], [0.79, 0.84, 38.1], [3.99, 3.11, 38.12], [2.97, 5.07, 36.52], [6.54, 3.01, 36.52], [1.96, 2.9, 34.93], [5.15, 5.17, 34.95], [4.14, 3.03, 33.47], [0.36, 5.16, 33.19], [2.93, 0.91, 32.0], [6.25, 3.05, 31.51], [4.79, 0.88, 30.26], [1.77, 2.96, 30.56], [3.8, 2.88, 28.88]], "largest_force_eV_per_A": 0.072}, "notes_on_the_results": {"warnings": ["In the slab of Ba₂NF, the elements' potentials have shifted from the bulk's by amounts that differ by 0.29 eV, and their mean places its edges.", "Alone, the slab of Ba₂NF has states deep in its gap, as a face that isn't fully reconstructed does. Its bare levels, the dipole and the work may therefore be far from a real surface's, and so may the line-up where the crystals hardly bond.", "In r²SCAN's narrower gaps the two crystals' bands overlap, so charge that passes between them may make the offsets too small."]}, "run_times": ["structure search with the learned potential PET-MAD and D3 (252 atoms): 549 s on 16 vCPUs (Intel Xeon).", "r²SCAN+rVV10 potentials and edges of a bulk crystal in our DFT code, 2 runs (3 to 4 atoms): 5 to 7 s each on 16 vCPUs (AMD EPYC, Intel Xeon).", "HSE06 band edges of a bulk crystal in our DFT code, 2 runs (3 to 4 atoms): 5 to 8 s each on 16 vCPUs (AMD EPYC, Intel Xeon).", "r²SCAN+rVV10 relaxation of a slab in our DFT code, 4 runs (168 to 252 atoms): 376 to 4,641 s each on 16 vCPUs (AMD EPYC, Intel Xeon).", "r²SCAN+rVV10 single point of a slab in our DFT code (252 atoms): 3,513 s on 60 vCPUs (Intel Xeon).", "r²SCAN+rVV10 single point of a slab in our DFT code (168 atoms): 412 s on 16 vCPUs (Intel Xeon).", "r²SCAN+rVV10 relaxation of a slab in our DFT code (84 atoms): 430 s on 16 vCPUs (Intel Xeon).", "r²SCAN+rVV10 single point of a slab in our DFT code (84 atoms): 399 s on 16 vCPUs (Intel Xeon)."]}